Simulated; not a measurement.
{"series": "The 180° wall on (21-30), an IDB* with a kink every 2½ cells, whose step moves those kinks, in bulk LiI that is strained across its polar axis", "what_changes": "the biaxial strain", "about": "These values are gathered from the members' own records, and the series may have further members that aren't given here. A pair of members is compared in the methods that have both. The methods disagree on it if two put it in opposite orders, each by more than any stated margin, and it's otherwise too close to tell if one is within that margin. Signs are counted likewise. A percentage is null where the mean size is within the margin. Agreement between methods doesn't show that they're right.", "quantities": [{"quantity": "the wall's energy, in mJ/m²", "methods_and_checks": ["Plane-wave PAW DFT at 0 K in the DFT code. r²SCAN+rVV10, r²SCAN and PBEsol each have their own structures, and the LDA and HSE06 are single points on the first's, scaled to their own lattices. No directly measured wall energy was found to check these against."], "members": [{"member": "−3%", "r²SCAN+rVV10": 42.5, "r²SCAN": 35.6, "PBEsol": 35.3, "LDA": 44.5, "HSE06": 32.8}, {"member": "0%", "r²SCAN+rVV10": 32.0, "r²SCAN": 26.4, "PBEsol": 26.2, "LDA": 33.6, "HSE06": 24.2}, {"member": "+3%", "r²SCAN+rVV10": 22.4, "r²SCAN": 18.6, "PBEsol": 17.9, "LDA": 23.2, "HSE06": 17.0}], "agreement": {"margin": 2.0, "all methods": {"on_each_member's_sign": {"agree": 3, "disagree": 0}, "on_each_pair's_order": {"agree": 3, "disagree": 0}}, "r²SCAN against r²SCAN+rVV10": {"on_each_member's_sign": {"agree": 3, "disagree": 0}, "on_each_pair's_order": {"agree": 3, "disagree": 0}, "mean_difference": -5.43, "mean_absolute_difference_as_percent_of_the_mean_size": 16.8, "mean_absolute_difference_in_changes_between_members_as_percent_of_their_mean_size": 15.4}, "PBEsol against r²SCAN+rVV10": {"on_each_member's_sign": {"agree": 3, "disagree": 0}, "on_each_pair's_order": {"agree": 3, "disagree": 0}, "mean_difference": -5.83, "mean_absolute_difference_as_percent_of_the_mean_size": 18.1, "mean_absolute_difference_in_changes_between_members_as_percent_of_their_mean_size": 13.4}, "LDA against r²SCAN+rVV10": {"on_each_member's_sign": {"agree": 3, "disagree": 0}, "on_each_pair's_order": {"agree": 3, "disagree": 0}, "mean_difference": 1.47, "mean_absolute_difference_as_percent_of_the_mean_size": 4.5, "mean_absolute_difference_in_changes_between_members_as_percent_of_their_mean_size": 6.0}, "HSE06 against r²SCAN+rVV10": {"on_each_member's_sign": {"agree": 3, "disagree": 0}, "on_each_pair's_order": {"agree": 3, "disagree": 0}, "mean_difference": -7.63, "mean_absolute_difference_as_percent_of_the_mean_size": 23.6, "mean_absolute_difference_in_changes_between_members_as_percent_of_their_mean_size": 21.4}}}, {"quantity": "the barrier to one step of the whole wall, in mJ/m²", "methods_and_checks": ["Plane-wave PAW DFT at 0 K in the DFT code. r²SCAN+rVV10, r²SCAN and PBEsol each have their own structures, and the LDA and HSE06 are single points on the first's, scaled to their own lattices. These barriers are for a periodic cell, and none has been checked against a measurement. In AlN eight defects' effects on one changed by 100% of their mean size, on average, in a cell of twice the area."], "members": [{"member": "−3%", "r²SCAN+rVV10": 29.1, "r²SCAN": 26.1, "PBEsol": 27.1, "LDA": 32.6, "HSE06": 24.0}, {"member": "0%", "r²SCAN+rVV10": 21.2, "r²SCAN": 19.3, "PBEsol": 19.8, "LDA": 23.3, "HSE06": 18.4}, {"member": "+3%", "r²SCAN+rVV10": 14.6, "r²SCAN": 14.0, "PBEsol": 13.2, "LDA": 15.1, "HSE06": 13.6}], "agreement": {"margin": 2.0, "all methods": {"on_each_member's_sign": {"agree": 3, "disagree": 0}, "on_each_pair's_order": {"agree": 3, "disagree": 0}}, "r²SCAN against r²SCAN+rVV10": {"on_each_member's_sign": {"agree": 3, "disagree": 0}, "on_each_pair's_order": {"agree": 3, "disagree": 0}, "mean_difference": -1.83, "mean_absolute_difference_as_percent_of_the_mean_size": 8.5, "mean_absolute_difference_in_changes_between_members_as_percent_of_their_mean_size": 16.6}, "PBEsol against r²SCAN+rVV10": {"on_each_member's_sign": {"agree": 3, "disagree": 0}, "on_each_pair's_order": {"agree": 3, "disagree": 0}, "mean_difference": -1.6, "mean_absolute_difference_as_percent_of_the_mean_size": 7.4, "mean_absolute_difference_in_changes_between_members_as_percent_of_their_mean_size": 4.1}, "LDA against r²SCAN+rVV10": {"on_each_member's_sign": {"agree": 3, "disagree": 0}, "on_each_pair's_order": {"agree": 3, "disagree": 0}, "mean_difference": 2.03, "mean_absolute_difference_as_percent_of_the_mean_size": 9.4, "mean_absolute_difference_in_changes_between_members_as_percent_of_their_mean_size": 20.7}, "HSE06 against r²SCAN+rVV10": {"on_each_member's_sign": {"agree": 3, "disagree": 0}, "on_each_pair's_order": {"agree": 3, "disagree": 0}, "mean_difference": -2.97, "mean_absolute_difference_as_percent_of_the_mean_size": 13.7, "mean_absolute_difference_in_changes_between_members_as_percent_of_their_mean_size": 28.3}}}]}